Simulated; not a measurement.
{"film": "amorphous In–Ga–Zn oxide (In:Ga:Zn = 1:3:6)", "defect": "one H in an oxygen vacancy", "series": "Single H atoms in oxygen vacancies in amorphous In–Ga–Zn oxide (In:Ga:Zn = 1:3:6), from site to site", "method": "Plane-wave PAW DFT in our DFT code, at the one k-point (¼, ¼, ¼) and at the film's own fixed lattice. r²SCAN found the structures, with the middle of a smooth cutoff at 330 eV in the searches and then at 540 eV. HSE06, DD-PBE0 and HISS are single points at those structures, at 510 eV. DD-PBE0 has 1/ε∞ = 0.288 of exact exchange, by the film's calculated ε∞, and HISS is a double range-separated hybrid. An even number of electrons was relaxed without spin, and then tested for a lower magnetic state in r²SCAN, but in the hybrids only at saddles with a narrow gap. \"HSE06, relaxed\" is no single point, but has each structure converged again in HSE06. At each charge DFT relaxed starting structures about the site, and for a full shell that stayed there a learned potential proposed more. The lowest form at the site was taken, which needn't be the lowest in the cell. Where hops were searched, it then settled, step by step, into any lower minimum that it reaches with its electrons kept, either over less than 0.2 eV or, if that minimum is no hop away, by a way no higher than its lowest hop. Values are for the settled form unless they say otherwise. Only forms with the H on metal were searched, and a hydroxyl beside trapped electrons may lie lower. Further electrons count as the defect's if a metal within 4.2 Å of the H has a good share of them, so their trap may be a new bond beside it. Some starts at −1 moved metals or an O by 1 to 3 Å to make room for one, and how fast such a form arises is unknown. The learned potential followed up only the first round of those starts, and only where that gave a new or lower form. A hop moves an O or H by over 1.5 Å to another site, or changes what an H is bonded to. It keeps any trapped electrons at every minimum and saddle on its way, and in r²SCAN has a barrier back of at least 0.15 eV. Its barrier is r²SCAN's highest saddle over the start, with no zero-point energy or correction for images. Where it has several, those within 0.1 eV of that one were tested too, and some lower ones, as where its prefactor is large. Its rate adds the waiting time over any of them that lengthens the wait by a quarter or more in some method. An untested one may still be the slowest. A rate is along that one way, and counts no time in any minimum but the start. A hop's end may fall further. A single hop may be undone, so these aren't the activation energies of diffusion. Climbing-image nudged elastic bands (NEBs) ran towards the likeliest neighbouring minima. A saddle was sought at each hump, and any that converged was relaxed down both sides, until saddles, or NEBs with no hump, joined the two ends, or a few rounds had run. The lowest hops found are given, with each sort of end in turn. Rates are from harmonic transition-state theory with quantum modes and no thermal expansion, times Skodje and Truhlar's tunnelling factor for a parabolic barrier. A prefactor is one saddle's rate divided by exp(−barrier/kT), so it includes the zero-point energy, which the barrier leaves out. Every method's rate has r²SCAN's prefactor, in which any other mode within 15 cm⁻¹ of zero counts as 15. The modes are the whole cell's, at the lower cutoff. Structures and charges are r²SCAN's. In, Ga and Zn count as bonded to O within 2.65, 2.35 and 2.5 Å, and to H within 2.45, 2.2 and 2.25. A bond to O is broken or made if it passes that by 0.15 Å on both sides. Coordinates are in Å from the O, the vacant site, the H or the middle of two H.", "film's_making": "The film is modelled by 8 cubic, periodic and stoichiometric cells of 154 atoms, with no surface and no hydrogen of their own. A learned potential cooled each from a melt, at 10 K/ps from 1,900 to 700 K, at no pressure. r²SCAN relaxed the cells to zero pressure, though a cube keeps a shear stress of about 1 GPa, and aged them: it put a vacancy (neutral, and +2) or a proton at each O, or a hydride beside each metal atom, relaxed, undid that and relaxed again, and kept any form that was over 0.04 eV lower with no O–O or metal–metal bond. A wider search can still find lower ones. A sputtered or ALD film isn't made so, and its structure may differ.", "known_errors": "At 34 sites r²SCAN's search was repeated with twice the effort and another seed. Of their 50 lowest barriers, 37 stayed within 0.05 eV. The rest moved by a median of 24%, and three several-fold, mostly as the defect began in another form. At the full cutoff and with opposite finite differences, 12 hops' r²SCAN prefactors moved by 0.08 of a decade (root mean square; 20%), but the harmonic approximation itself wasn't tested. Converged again in cells eight times as large, in r²SCAN at the lower cutoff, 61 barriers moved by 0.10 eV (root mean square; 12% of their mean), and most where the defect rearranges the film widely. Nine more had saddles whose filled level lay over r²SCAN's conduction edge or within 0.3 eV of it, and at least four of those ionised. Even with their electrons kept at the defect, the nine fell by 25% on average (17% in HSE06 at those structures), and two by over 75%. At the same structures, 31 r²SCAN barriers differed in VASP by 0.05 eV (root mean square; 6%). Against the RPA at the same structures, 36 barriers of defects with H were on average 12% lower in r²SCAN, and 7 to 8% in HSE06 and DD-PBE0, while HISS's scattered by 12%. For 24 of bare vacancies, the root mean square difference was 5% in HSE06 and DD-PBE0, 10% in r²SCAN and 14% in HISS.", "lab_check": "We found no measured barrier or rate that is known to be this defect's, so these values are unchecked. Models of films' anneals and transistors' drift that were built on like calculations have missed their tests against measurements.", "cell": {"atoms": "In7 Ga21 Zn42 O84", "side_Å": 12.53, "film's_density_g/cm³": 5.44}, "site": "cell 1, site 139 (InGaZn), an O that was chosen at random, apart from its cell's others", "charges": [{"charge": "+1", "start": {"vacant_O_site_in_the_perfect_film": {"its_metals_(and_how_many_O_each_has)": "Ga at 1.83 Å (4 O), Zn at 2.04 Å (4 O), In at 2.13 Å (5 O)", "Bader_charge_e": -1.27, "electron's_potential_energy_over_the_mean_at_O_eV": 0.09}, "hydrogen_is": "H on metal", "hydrogen": [{"nearest_O_Å": 2.792, "its_metals": "Ga at 1.56 Å (3 O)", "Bader_charge_e": -0.39}]}, "search": "49 relaxations at neighbouring places, 38 NEBs and 47 saddles", "hops": [{"hop": "from H on metal to a hydroxyl", "saddles_on_the_way": 2, "H_moves_Å": [1.77], "film's_change": {"furthest_move": "Zn by 1.12 Å", "move_over_0.5_Å": "2 Zn, 3 O and 1 In", "bonds_broken": "3 Zn–O", "bonds_made": "3 Zn–O"}, "saddle": {"its_unstable_mode_moves_most": "H", "hydrogen": [{"nearest_O_Å": 1.403, "next_O_Å": 2.54, "between_those_O_Å": 2.6, "nearest_O's_metals": "Ga at 1.95 Å (5 O), Zn at 2.04 Å (4 O), In at 2.15 Å (5 O)", "its_metals": "Ga at 1.73 Å (3 O)", "Bader_charge_e": 0.06}], "atoms_within_3.5_Å_of_the_moving_H_xyz": "H 0.00 0.00 0.00; O -0.25 0.75 -1.16; Ga 1.14 -0.26 1.27; Zn 1.14 2.16 -0.66; O -2.51 -0.24 -0.32; Ga -1.89 1.61 -0.57; O 2.20 1.34 0.81; In -1.35 -0.65 -2.37; O -1.12 2.67 0.73; O 2.56 -1.43 0.80; O 1.22 0.06 3.11; In -2.53 -0.75 2.06", "imaginary_wavenumber_cm⁻¹": 1160}, "end": {"hydrogen_is": "a hydroxyl", "hydrogen": [{"nearest_O_Å": 0.976, "next_O_Å": 2.42, "between_those_O_Å": 2.57, "nearest_O's_metals": "Ga at 2.08 Å (5 O), Zn at 2.08 Å (4 O), In at 2.33 Å (5 O)", "Bader_charge_e": 0.52}], "trapped_electrons": {"of_the_highest_filled_level": "Ga with 3 O has 21% (and gains 0.73 e), In with 4 O has 14% (and gains 0.43 e)", "closest_of_those_metals": "Ga–In at 3.25 Å, against 3.60 in the perfect film"}}, "end_over_the_start_eV": {"r²SCAN": 0.2, "HSE06": 0.2, "DD-PBE0": 0.24, "HISS": 0.41, "HSE06, relaxed": 0.2}, "barrier_eV": {"r²SCAN": 1.05, "HSE06": 1.18, "DD-PBE0": 1.24, "HISS": 1.42, "HSE06, relaxed": 1.17}, "barrier's_range_across_methods": {"eV": 0.37, "percent_of_their_mean": 31}, "zero-point_change_eV": -0.08, "rates": {"100 °C": {"prefactor_THz": 470.0, "log10_of_the_rate_per_second": {"r²SCAN": 0.5, "HSE06": -1.2, "DD-PBE0": -2.0, "HISS": -4.5, "HSE06, relaxed": -1.2}, "range_in_decades": 5.0, "H's_rate_over_D's": 3.2}, "250 °C": {"prefactor_THz": 170.0, "log10_of_the_rate_per_second": {"r²SCAN": 4.1, "HSE06": 2.9, "DD-PBE0": 2.3, "HISS": 0.6, "HSE06, relaxed": 2.9}, "range_in_decades": 3.6, "H's_rate_over_D's": 2.1}, "400 °C": {"prefactor_THz": 120.0, "log10_of_the_rate_per_second": {"r²SCAN": 6.2, "HSE06": 5.3, "DD-PBE0": 4.8, "HISS": 3.4, "HSE06, relaxed": 5.3}, "range_in_decades": 2.8, "H's_rate_over_D's": 1.8}}}, {"hop": "from H on metal to a hydroxyl", "saddles_on_the_way": 2, "H_moves_Å": [1.34], "film's_change": {"furthest_move": "Zn by 1.10 Å", "move_over_0.5_Å": "3 Zn and 2 O", "bonds_broken": "1 In–O and 4 Zn–O", "bonds_made": "1 In–O and 4 Zn–O"}, "saddle": {"its_unstable_mode_moves_most": "H", "hydrogen": [{"nearest_O_Å": 1.348, "next_O_Å": 2.57, "between_those_O_Å": 2.72, "nearest_O's_metals": "Ga at 2.04 Å (4 O), Zn at 2.21 Å (4 O), In at 2.34 Å (5 O)", "its_metals": "Ga at 1.98 Å (3 O)", "Bader_charge_e": 0.13}], "atoms_within_3.5_Å_of_the_moving_H_xyz": "H 0.00 0.00 0.00; O -1.25 0.27 -0.43; Ga 1.84 0.06 0.72; In -1.69 -0.22 1.82; Ga -0.86 2.17 -1.05; O 0.60 1.49 -2.00; In -0.26 -0.10 -2.99; Zn -0.37 -2.95 0.70; O -0.19 3.16 0.34; O 0.19 -2.05 -2.63; O 2.91 1.66 0.27; Zn -3.01 -0.59 -1.46; O -1.15 1.69 2.72; O 2.12 0.59 2.60; O -2.02 -2.33 1.54", "imaginary_wavenumber_cm⁻¹": 1450}, "end": {"hydrogen_is": "a hydroxyl", "hydrogen": [{"nearest_O_Å": 0.985, "next_O_Å": 2.3, "between_those_O_Å": 2.65, "nearest_O's_metals": "Ga at 2.02 Å (5 O), In at 2.28 Å (5 O)", "Bader_charge_e": 0.53}], "trapped_electrons": {"of_the_highest_filled_level": "Ga with 3 O has 31% (and gains 0.94 e)"}}, "end_over_the_start_eV": {"r²SCAN": 0.71, "HSE06": 0.67, "DD-PBE0": 0.7, "HISS": 0.86, "HSE06, relaxed": 0.66}, "barrier_eV": {"r²SCAN": 1.35, "HSE06": 1.4, "DD-PBE0": 1.46, "HISS": 1.66, "HSE06, relaxed": 1.4}, "barrier's_range_across_methods": {"eV": 0.31, "percent_of_their_mean": 21}, "zero-point_change_eV": -0.11, "rates": {"100 °C": {"prefactor_THz": 28000.0, "log10_of_the_rate_per_second": {"r²SCAN": -1.8, "HSE06": -2.5, "DD-PBE0": -3.3, "HISS": -5.9, "HSE06, relaxed": -2.5}, "range_in_decades": 4.1, "H's_rate_over_D's": 6.4}, "250 °C": {"prefactor_THz": 5000.0, "log10_of_the_rate_per_second": {"r²SCAN": 2.7, "HSE06": 2.2, "DD-PBE0": 1.6, "HISS": -0.2, "HSE06, relaxed": 2.2}, "range_in_decades": 2.9, "H's_rate_over_D's": 2.6}, "400 °C": {"prefactor_THz": 2800.0, "log10_of_the_rate_per_second": {"r²SCAN": 5.3, "HSE06": 4.9, "DD-PBE0": 4.5, "HISS": 3.0, "HSE06, relaxed": 4.9}, "range_in_decades": 2.3, "H's_rate_over_D's": 2.0}}, "notes": ["Its prefactor is unusually large, as the modes are much softer at the saddle. The harmonic rate may be too high, or another of its saddles may limit it."]}, {"hop": "H moves among the metals", "saddles_on_the_way": 2, "H_moves_Å": [3.69], "film's_change": {"furthest_move": "O by 1.58 Å", "move_over_0.5_Å": "5 O, 3 Zn and 1 Ga", "bonds_broken": "1 In–O and 4 Zn–O", "bonds_made": "1 Ga–O and 3 Zn–O"}, "saddle": {"its_unstable_mode_moves_most": "H", "hydrogen": [{"nearest_O_Å": 2.602, "its_metals": "Zn at 1.58 Å (3 O)", "Bader_charge_e": -0.37}], "atoms_within_3.5_Å_of_the_moving_H_xyz": "H 0.00 0.00 0.00; Zn -1.20 -0.02 1.03; O -0.97 0.72 -2.31; O -0.15 -0.27 2.67; O 2.07 0.24 -1.74; O -2.47 -1.24 -0.14; Zn 2.54 -1.22 -0.52; Zn 0.58 -1.90 2.14; Ga 0.67 0.10 -2.91; Zn -1.80 -1.24 -2.06; O 2.33 2.03 0.72; O 2.38 -2.22 1.13", "imaginary_wavenumber_cm⁻¹": 168}, "end": {"hydrogen_is": "H on metal", "hydrogen": [{"nearest_O_Å": 2.615, "its_metals": "Zn at 1.65 Å (3 O), Zn at 2.10 Å (3 O)", "Bader_charge_e": -0.45}]}, "end_over_the_start_eV": {"r²SCAN": 1.14, "HSE06": 1.16, "DD-PBE0": 1.13, "HISS": 1.1, "HSE06, relaxed": 1.15}, "barrier_eV": {"r²SCAN": 1.54, "HSE06": 1.6, "DD-PBE0": 1.59, "HISS": 1.58, "HSE06, relaxed": 1.59}, "barrier's_range_across_methods": {"eV": 0.07, "percent_of_their_mean": 4}, "zero-point_change_eV": -0.01, "rates": {"100 °C": {"prefactor_THz": 43.0, "log10_of_the_rate_per_second": {"r²SCAN": -7.1, "HSE06": -8.0, "DD-PBE0": -7.9, "HISS": -7.7, "HSE06, relaxed": -7.9}, "range_in_decades": 0.9, "H's_rate_over_D's": 1.4}, "250 °C": {"prefactor_THz": 44.0, "log10_of_the_rate_per_second": {"r²SCAN": -1.1, "HSE06": -1.8, "DD-PBE0": -1.7, "HISS": -1.5, "HSE06, relaxed": -1.7}, "range_in_decades": 0.7, "H's_rate_over_D's": 1.3}, "400 °C": {"prefactor_THz": 44.0, "log10_of_the_rate_per_second": {"r²SCAN": 2.2, "HSE06": 1.6, "DD-PBE0": 1.7, "HISS": 1.8, "HSE06, relaxed": 1.7}, "range_in_decades": 0.5, "H's_rate_over_D's": 1.3}}}]}], "note_on_the_runs": "A run of rough relaxations has up to four, with the time of all and the steps of the longest.", "run_times": ["rough r²SCAN relaxations of a search, in our DFT code, 18 runs (154 atoms): 191 to 450 s each on 8 vCPUs (AMD EPYC).", "rough r²SCAN bands, with their saddles and descents, in our DFT code, 38 runs (154 atoms): 117 to 981 s each on 8 vCPUs (AMD EPYC, Intel Xeon).", "r²SCAN saddle search and single point, in our DFT code, 3 runs (154 atoms): 156 to 193 s each on 8 vCPUs (AMD EPYC).", "single points in HSE06, DD-PBE0, HISS, with the search for lower states, in our DFT code, 6 runs (154 atoms): 34 to 82 s each on one H200.", "HSE06 saddle search and single point, in our DFT code, 3 runs (154 atoms): 23 to 24 s each on one H200.", "r²SCAN relaxation and single point, in our DFT code, 3 runs (154 atoms): 123 to 138 s each on 8 vCPUs (AMD EPYC).", "HSE06 relaxation and single point, in our DFT code, 3 runs (154 atoms): 19 to 20 s each on one H200.", "the whole cell's rough r²SCAN force constants, by finite differences, in our DFT code, 4 runs (154 atoms): 139 to 143 s each on one H200."]}